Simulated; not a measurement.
{"property": "nucleation of a metal on a surface: a small cluster, flat against heaped", "metal": "Nb", "atoms": 4, "substrate": "a free monolayer of MoS₂, with one top S in 16 missing", "series": ["Nb clusters on a free monolayer of MoS₂, with one top S in 16 missing, by the number of atoms", "Clusters of 4 atoms on a free monolayer of MoS₂, with one top S in 16 missing, by the metal", "Clusters of 4 Nb atoms, by the substrate"], "slab": "The sheet has the bulk crystal's lattice, and one atom is held so that it can't drift. Its cell has 47 atoms.", "method": "Plane-wave PAW DFT, with a dipole correction, a 2×2 k-mesh and 0.03 eV of Gaussian smearing, from which the energies are extrapolated to none. r²SCAN+rVV10 (cutoff 450 eV) chose the structures. PBEsol (420 eV) and rev-vdW-DF2 (420 eV) relaxed those again wherever they give a value, with no wider search. All are on r²SCAN+rVV10's lattice. HSE06+D3(BJ) (420 eV) gives single points on r²SCAN+rVV10's structures. In the DFT code each final energy had a search for lower electronic states with collinear spins, which doesn't try every magnetic order. There is no spin–orbit, zero-point or thermal term, and no vibrations were calculated. The free atom is in each method's lowest state, which needn't be the real atom's.", "search": "The learned potentials PET-MAD-S v1.6.0 and PET-OMat-S v1.0.0 (with D3) and a third one relaxed 450 random, grown and altered starts, and any that split or came within 4.3 Å of its periodic image was dropped. r²SCAN+rVV10 at 450 eV on a 1×1 k-mesh shifted off Γ began to relax 18 of their low structures, and went on with 3, of which 3 had the full settings. A potential also chose some of the relaxations' steps, but every structure here ends on DFT's own forces (at most 0.06 eV/Å, or 0.08 in the other relaxed methods).", "definitions": "A cluster is heaped if an atom sits on top of others, or stands over 1.2 Å above one and clearly further from the slab, so an upright one counts. Any other is called flat, and can be tilted, puckered or even three-dimensional. Either may be a saddle. One under which a bond of the slab has parted counts apart, as reacted. Reactions, alloying and defects weren't searched for. But for their difference, the energies are of the lower of flat and heaped, and a positive binding is a gain.", "known_errors": "This method missed our own marks against measurements. In r²SCAN+rVV10, dimers' binding on metals had a median error of 47% (0.09 eV; always guessing the measured median gives 34%), too strong in 6 of 14, with the right sign in 10 of 11 changes over 0.1 eV. Lone atoms' binding, nearly all on metals, had a median error of 26% (0.53 eV; always guessing the measured median gives 15%), too strong in 21 of 26, with the right sign in 48 of 62 changes over 0.1 eV. Whether the flat cluster of six is the lower gave the observed wetting in 50 of 59 pairs, and wrongly said 'wets' in 9 and 'does not wet' in 0, while guessing that metals alone are wetted gets 50. No nitride, silica or passivated face was among these. A search of twice the effort from another seed, on 25 random pairs of this sort, ended over 0.1 eV lower for 8 of 129 structures and as much higher for 1 (by at most 1.2 eV, or 11% of that one's binding against free atoms). It found 6 forms that the first hadn't, and missed 3. With a denser mesh (and a metal one layer thicker) or a wider sheet, the binding per atom of 12 clusters of four against free atoms moved by at most 0.09 eV (2%). Heaped less flat moved by at most 0.11 eV (10% of its mean size), but for one case whose new search missed the lowest heap, by 2.0 eV.", "doubts": ["The lone adatom sits in the cell's one vacancy, so a binding against lone adatoms or smaller clusters sets one cluster on one vacancy against parts that each have their own. It's far weaker than the binding of an atom that arrives over the perfect sheet, and a negative value doesn't mean that the atoms repel.", "Some of these results are doubtful; see the notes after them."], "note": "Its flat form's atoms differ in height by 1.1 Å, so that form isn't a level layer.", "energies_eV": {"heaped less flat, for the whole cluster (positive if flat is lower)": {"r²SCAN+rVV10": 0.75, "PBEsol": 0.76, "rev-vdW-DF2": 0.49, "HSE06+D3(BJ)": 0.88}, "binding per atom, against lone adatoms": {"r²SCAN+rVV10": -0.63, "PBEsol": -0.3, "rev-vdW-DF2": -0.42, "HSE06+D3(BJ)": -0.89}, "binding of the last atom, against a lone adatom": {"r²SCAN+rVV10": -0.2, "PBEsol": 0.22, "rev-vdW-DF2": -0.06}, "energy per atom over the bulk metal": {"r²SCAN+rVV10": 1.85, "PBEsol": 1.82, "rev-vdW-DF2": 1.86}, "binding per atom, against free atoms": {"r²SCAN+rVV10": 4.91, "PBEsol": 5.88, "rev-vdW-DF2": 5.49, "HSE06+D3(BJ)": 5.17}, "binding against two clusters, of 2 and 2 atoms": {"r²SCAN+rVV10": -0.36, "PBEsol": -0.33, "rev-vdW-DF2": -0.48, "HSE06+D3(BJ)": -0.84}}, "agreement_on_the_sign": {"heaped less flat, for the whole cluster (positive if flat is lower)": "all 4 methods agree", "binding per atom, against lone adatoms": "all 4 methods agree"}, "reacted_over_the_lowest_intact_in_r²SCAN+rVV10_eV": -3.09, "structures_in_r²SCAN+rVV10": {"surface_cell_ang": [[12.69, 0.0], [-6.35, 10.99]], "flat": {"shape": "planar", "raised_atoms": 0, "distances_between_neighbours_ang": [2.52, 2.52, 2.65, 2.65, 2.73], "each_atom's_nearest_in_the_slab_ang": ["S 2.36, S 2.36, S 2.63", "S 2.36, S 2.66", "S 2.36, S 2.66", "S 2.65, S 2.65, Mo 2.69, Mo 2.99, Mo 2.99"], "heights_over_the_clean_slab's_highest_atom_but_H_ang": [1.51, 1.61, 1.61, 0.47], "largest_move_of_a_slab_atom_but_H_ang": 0.29, "bader_charge_e": 2.42, "atoms'_Hirshfeld_moments_muB": [1.1, 0.0, 0.0, 0.3], "moment_of_the_cell_muB": 2.0, "highest_filled_and_lowest_empty_level_on_the_mesh_from_the_vacuum_eV": [-4.06, -3.71], "binding_within_the_cluster_lifted_off_and_frozen_eV": 10.23, "binding_of_that_frozen_cluster_to_the_slab_eV": 9.4, "distance_to_its_periodic_image_ang": 9.5, "atoms_from_its_middle_ang": ["Nb 1.86 -1.08 0.21", "Nb 0.58 1.24 0.31", "Nb -0.79 -1.12 0.31", "Nb -1.66 0.96 -0.83"], "nearest_slab_atoms_ang": ["S 2.20 0.69 -1.32", "S 0.50 -2.25 -1.32", "S 3.70 -2.13 -1.34", "S -2.68 3.32 -1.48", "S -4.21 0.66 -1.48", "S 0.44 3.33 -1.33", "S -2.66 -2.04 -1.33", "Mo -2.76 1.59 -3.20", "Mo 0.44 1.51 -2.89", "Mo -1.08 -1.13 -2.89", "Mo 2.08 -1.20 -2.93"]}, "heaped": {"shape": "planar", "raised_atoms": 1, "distances_between_neighbours_ang": [2.26, 2.26, 2.6, 2.61, 2.81], "each_atom's_nearest_in_the_slab_ang": ["S 2.80, S 2.80, Mo 2.82, Mo 3.03, Mo 3.03", "S 2.45, S 2.45", "S 3.51", "S 2.45, S 2.45"], "heights_over_the_clean_slab's_highest_atom_but_H_ang": [0.63, 1.63, 2.76, 1.62], "largest_move_of_a_slab_atom_but_H_ang": 0.21, "bader_charge_e": 1.77, "atoms'_Hirshfeld_moments_muB": [0.0, 0.0, 0.0, 0.0], "moment_of_the_cell_muB": 0.0, "highest_filled_and_lowest_empty_level_on_the_mesh_from_the_vacuum_eV": [-4.23, -3.83], "binding_within_the_cluster_lifted_off_and_frozen_eV": 10.71, "binding_of_that_frozen_cluster_to_the_slab_eV": 8.16, "distance_to_its_periodic_image_ang": 8.9, "atoms_from_its_middle_ang": ["Nb 0.00 -1.19 -1.03", "Nb 1.92 0.27 -0.03", "Nb 0.00 0.65 1.10", "Nb -1.92 0.27 -0.03"], "nearest_slab_atoms_ang": ["S -1.61 2.04 -1.70", "S 1.61 2.04 -1.70", "S 3.21 -0.82 -1.82", "S -3.21 -0.82 -1.81", "S -1.54 -3.40 -1.80", "S 1.54 -3.40 -1.80", "Mo 0.00 -2.60 -3.47", "Mo -1.57 0.17 -3.24", "Mo 1.56 0.17 -3.24"]}, "reacted": {"shape": "planar", "distances_between_neighbours_ang": [2.4, 2.44, 2.77, 2.89, 3.21], "each_atom's_nearest_in_the_slab_ang": ["S 2.40, S 2.46, S 2.50", "S 2.36, S 2.44, S 2.66", "S 2.51, S 2.61, Mo 2.71, Mo 2.71", "S 2.64, S 2.70, Mo 2.75, S 2.94, Mo 2.96, Mo 2.96"], "heights_over_the_clean_slab's_highest_atom_but_H_ang": [1.69, 1.59, 0.48, 0.64], "slab_bonds_parted": {"Mo–S": 3}, "largest_move_of_a_slab_atom_but_H_ang": 3.32, "bader_charge_e": 3.36, "atoms'_Hirshfeld_moments_muB": [0.0, 0.0, 0.0, 0.0], "moment_of_the_cell_muB": 0.0, "highest_filled_and_lowest_empty_level_on_the_mesh_from_the_vacuum_eV": [-4.58, -3.7], "distance_to_its_periodic_image_ang": 9.2, "atoms_from_its_middle_ang": ["Nb 1.54 -1.24 0.59", "Nb -1.21 -0.90 0.49", "Nb -1.60 1.24 -0.62", "Nb 1.27 0.90 -0.46"], "nearest_slab_atoms_ang": ["S 0.04 -2.21 -1.02", "S 0.28 0.39 1.94", "S 3.18 -2.18 -1.04", "S -0.06 3.18 -1.07", "S -3.17 3.27 -1.10", "S -3.11 -2.09 -0.96", "Mo -0.03 1.46 -2.82", "Mo -3.23 1.51 -2.77", "S 3.05 3.17 -1.00", "Mo 3.15 1.48 -2.68", "Mo 1.58 -1.18 -2.54", "Mo -1.57 -1.13 -2.55", "S -4.68 0.59 -1.05"]}}, "states_in_HSE06+D3(BJ)": {"flat": {"moment_of_the_cell_muB": 2.0, "highest_filled_and_lowest_empty_level_on_the_mesh_from_the_vacuum_eV": [-4.15, -3.43]}, "heaped": {"moment_of_the_cell_muB": 0.0, "highest_filled_and_lowest_empty_level_on_the_mesh_from_the_vacuum_eV": [-4.28, -3.54]}, "clean slab": {"band_edges_from_the_vacuum_on_a_3x3_mesh_through_Gamma_eV": [-6.25, -4.62]}, "D3's_part_of_heaped_less_flat_which_can_jump_with_coordination_eV": 0.26}, "lone_adatom": {"binding_against_the_free_atom_eV": {"r²SCAN+rVV10": 5.54, "PBEsol": 6.18, "rev-vdW-DF2": 5.9, "HSE06+D3(BJ)": 6.06}, "in_r²SCAN+rVV10": {"each_atom's_nearest_in_the_slab_ang": ["Mo 2.62, Mo 2.62, S 2.68, S 2.68, Mo 2.91"], "heights_over_the_clean_slab's_highest_atom_but_H_ang": [0.27], "largest_move_of_a_slab_atom_but_H_ang": 0.15, "bader_charge_e": 0.95, "atoms'_Hirshfeld_moments_muB": [0.9], "moment_of_the_cell_muB": 1.0, "highest_filled_and_lowest_empty_level_on_the_mesh_from_the_vacuum_eV": [-4.72, -3.99]}}, "free_atom's_unpaired_electrons": {"r²SCAN+rVV10": 5.0, "PBEsol": 5.0, "rev-vdW-DF2": 5.0, "HSE06+D3(BJ)": 5.0}, "bulk_metal_cohesive_energy_eV": {"r²SCAN+rVV10": 6.76, "PBEsol": 7.7, "rev-vdW-DF2": 7.34}, "clean_slab_in_r²SCAN+rVV10": {"band_edges_from_the_vacuum_on_a_3x3_mesh_through_Gamma_eV": [-6.02, -4.85]}, "other_runs": "Those of the lone adatom, the clean slab and the other references are in this pair's record of two atoms, and each smaller cluster's in its own.", "notes_on_the_results": {"doubts": ["With 2, 3 and 4 Nb a reacted structure lies lower in r²SCAN+rVV10, so the intact ones that the energies use are only metastable.", "The program questioned the state or energy of the free atom in PBEsol (fractionally_occupied_shell) and the free atom in rev-vdW-DF2 (fractionally_occupied_shell)."]}, "run_times": ["relaxations with a learned potential, and not DFT, 5 runs (51 atoms): 1 to 19 s each on one shared H100.", "search for a cluster's structures on the learned potential PET-MAD-S v1.6.0 (51 atoms): 299 s on 8 vCPUs (AMD EPYC).", "search for a cluster's structures on the learned potential PET-OMat-S v1.0.0 (51 atoms): 201 s on 8 vCPUs (Intel Xeon).", "r²SCAN+rVV10 points of a first look at a cluster, in the DFT code, 12 runs (51 atoms): 13 to 16 s each on one H100.", "r²SCAN+rVV10 points of a first look at a cluster (first steps chosen on PET-MAD-S v1.6.0, corrected to them), in the DFT code, 3 runs (51 atoms): 20 to 27 s each on one H100.", "r²SCAN+rVV10 points of a first look at a cluster (first steps chosen on PET-OMat-S v1.0.0, corrected to them), in the DFT code, 3 runs (51 atoms): 19 to 24 s each on one H100.", "r²SCAN+rVV10 points that relax a cluster (first steps chosen on PET-MAD-S v1.6.0, corrected to them), in the DFT code (51 atoms): 17 s on one H100.", "r²SCAN+rVV10 points that relax a cluster, in the DFT code, 2 runs (51 atoms): 12 to 13 s each on one H100.", "r²SCAN+rVV10 points that relax a cluster, with the search for lower states (first steps chosen on PET-MAD-S v1.6.0, corrected to them), in the DFT code (51 atoms): 30 s on one H100.", "r²SCAN+rVV10 points that relax a cluster, with the search for lower states, in the DFT code, 2 runs (51 atoms): 21 s each on one H100.", "PBEsol points that relax a cluster, with the search for lower states (first steps chosen on PET-MAD-S v1.6.0, corrected to them), in the DFT code (51 atoms): 44 s on one H100.", "rev-vdW-DF2 points that relax a cluster, with the search for lower states (first steps chosen on PET-MAD-S v1.6.0, corrected to them), in the DFT code (51 atoms): 25 s on one H100.", "HSE06+D3(BJ) single point of a cluster on its slab, with the search for lower states, in the DFT code, 2 runs (51 atoms): 37 to 44 s each on one H100.", "r²SCAN+rVV10 single points of a cluster lifted off its slab, with the search for lower states, in the DFT code, 2 runs (4 atoms): 13 to 16 s each on one H100.", "PBEsol points that relax a cluster, with the search for lower states, in the DFT code (51 atoms): 16 s on one H100.", "rev-vdW-DF2 points that relax a cluster, with the search for lower states, in the DFT code (51 atoms): 20 s on one H100."]}